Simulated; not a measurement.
{"formula": "Sr3Ga2S6", "space_group": "C2/c", "property": "Bader charges", "method": {"name": "r²SCAN, with Bader's analysis of the density", "program": "our DFT code", "known_error": "In our tests on over 100 crystals, our DFT code's and VASP's mean charges of an element differed by 0.01 e in the median, and by about 0.3 e at most, in perchlorates, where our DFT code's match a calculation with all the electrons."}, "notes": ["Sites are numbered by element in the order of the structure's list, and are given only where an element's atoms differ by 0.05 e or more.", "A Bader charge is not an oxidation state: in a salt it's usually smaller, and in an alloy it also counts how the atoms share the space.", "Our own script averages the atoms' charges, and gives any maximum of the density on a bond between two like atoms of a non-metal or metalloid to those atoms.", "The remaining notes are on the crystal's structure and ground state.", "The gap in r²SCAN is typically 20 to 30% too narrow, by our tests."], "values": {"mean_charges_e": {"Sr": 1.58, "Ga": 1.29, "S": -1.22}, "charges_of_unlike_sites_e": {"S1": -1.28, "S2": -1.24, "S3": -1.15}, "mean_basin_volumes_Å3": {"Sr": 19.7, "Ga": 11.8, "S": 31.6}}, "structure": {"cell": {"a": 8.843, "b": 13.969, "c": 8.815, "beta": 90.31}, "sites": [["Sr", "4e", 0, 0.032, 0.25], ["Sr", "8f", 0.0962, 0.3643, 0.0042], ["Ga", "8f", 0.1819, 0.1615, 0.569], ["S", "8f", 0.0665, 0.139, 0.9672], ["S", "8f", 0.1768, 0.4529, 0.3257], ["S", "8f", 0.2093, 0.3118, 0.6691]], "relaxed_in": "r²SCAN", "starting_structure": "a guess, made by putting other elements into another crystal's structure, and relaxing or resizing it with learned potentials"}, "ground_state": {"method": "r²SCAN", "program": "our DFT code", "energy_above_hull_meV_per_atom": 52, "magnetic_order": "none"}, "run_times": {"this_property": ["Our DFT code, r²SCAN single point with Bader charges (22 atoms, 72 k-points): 14 s on 16 vCPUs (AMD EPYC)."]}}